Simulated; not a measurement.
{"series": "Ordered monolayers: R = octyl; bare Al(111); 4.84 molecules per nm²", "what_changes": "the head", "about": "These values are gathered from the members' own records, and the series may have further members that aren't given here. A pair of members is compared in the methods that have both. The methods disagree on it if two put it in opposite orders, each by more than any stated margin, and it's otherwise too close to tell if one is within that margin. Signs are counted likewise. A percentage is null where the mean size is within the margin. Agreement between methods doesn't show that they're right.", "quantities": [{"quantity": "the energy of the equation, per molecule, in eV", "methods_and_checks": ["Plane-wave PAW DFT in VASP 6.6.1, at 0 K with no vibrations. rev-vdW-DF2 relaxed the structures, and r²SCAN+rVV10, optB88-vdW and BEEF-vdW are single points on those. This slab is thin: in single points with six more planes, three layers bound 0.05 to 0.14 eV (3 to 4%) more weakly, and their changes of work function were up to 0.1 eV (8%) more negative. These calculations missed our marks against measured monolayers, as their changes of work function are off by 69 to 87%, mostly too negative, and their energies are unchecked. A second, harder search of 55 random layers found a packing over 0.1 eV lower for 3 of them, by up to 0.3 eV (16%). It moved their changes of work function, which depend strongly on the packing, by about 0.14 eV (12%) on average, and by up to 1.6 eV."], "members": [{"member": "R–COOH → RCOO* + ½ H₂", "rev-vdW-DF2": -2.33, "r²SCAN+rVV10": -2.35, "optB88-vdW": -2.74, "BEEF-vdW": -2.06}, {"member": "R–C≡CH → RCC* + ½ H₂", "rev-vdW-DF2": -1.09, "r²SCAN+rVV10": -1.06, "optB88-vdW": -1.41, "BEEF-vdW": -0.76}, {"member": "R–NH₂ → RNH₂*", "rev-vdW-DF2": -1.21, "r²SCAN+rVV10": -1.19, "optB88-vdW": -1.47, "BEEF-vdW": -0.84}, {"member": "R–OH → RO* + ½ H₂", "rev-vdW-DF2": -1.71, "r²SCAN+rVV10": -1.54, "optB88-vdW": -2.12, "BEEF-vdW": -1.35}, {"member": "R–PO(OH)₂ → RPO₃* + H₂", "note": "The molecules have pulled 1 Al a cell out of the face, so they may go on to etch it.", "rev-vdW-DF2": -4.47, "r²SCAN+rVV10": -4.63, "optB88-vdW": -5.19, "BEEF-vdW": -4.14}, {"member": "R–PO(OH)₂ → RPO₃H* + ½ H₂", "rev-vdW-DF2": -3.02, "r²SCAN+rVV10": -3.08, "optB88-vdW": -3.46, "BEEF-vdW": -2.5}, {"member": "R–SH → RS* + ½ H₂", "rev-vdW-DF2": -1.75, "r²SCAN+rVV10": -1.67, "optB88-vdW": -2.05, "BEEF-vdW": -1.39}, {"member": "R–SO₃H → RSO₃* + ½ H₂", "rev-vdW-DF2": -2.6, "r²SCAN+rVV10": -2.65, "optB88-vdW": -3.04, "BEEF-vdW": -2.21}], "agreement": {"margin": 0.1, "all methods": {"on_each_member's_sign": {"agree": 8, "disagree": 0}, "on_each_pair's_order": {"agree": 26, "disagree": 0, "too_close_to_tell": 2}}, "r²SCAN+rVV10 against rev-vdW-DF2": {"on_each_member's_sign": {"agree": 8, "disagree": 0}, "on_each_pair's_order": {"agree": 27, "disagree": 0, "too_close_to_tell": 1}, "mean_difference": 0.00125, "mean_absolute_difference_as_percent_of_the_mean_size": 3.2, "mean_absolute_difference_in_changes_between_members_as_percent_of_their_mean_size": 9.1}, "optB88-vdW against rev-vdW-DF2": {"on_each_member's_sign": {"agree": 8, "disagree": 0}, "on_each_pair's_order": {"agree": 26, "disagree": 0, "too_close_to_tell": 2}, "mean_difference": -0.413, "mean_absolute_difference_as_percent_of_the_mean_size": 18.2, "mean_absolute_difference_in_changes_between_members_as_percent_of_their_mean_size": 11.9}, "BEEF-vdW against rev-vdW-DF2": {"on_each_member's_sign": {"agree": 8, "disagree": 0}, "on_each_pair's_order": {"agree": 26, "disagree": 0, "too_close_to_tell": 2}, "mean_difference": 0.366, "mean_absolute_difference_as_percent_of_the_mean_size": 16.1, "mean_absolute_difference_in_changes_between_members_as_percent_of_their_mean_size": 6.0}}}, {"quantity": "the change of work function, in eV"}]}